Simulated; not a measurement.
{"formula": "Hf8Rh3Ag", "space_group": "P4/mmm", "property": "Bader charges", "method": {"name": "r²SCAN, with Bader's analysis of the density", "program": "our DFT code", "known_error": "In our tests on over 100 crystals, our DFT code's and VASP's mean charges of an element differed by 0.01 e in the median, and by about 0.3 e at most, in perchlorates, where our DFT code's match a calculation with all the electrons."}, "notes": ["Sites are numbered by element in the order of the structure's list, and are given only where an element's atoms differ by 0.05 e or more.", "A Bader charge is not an oxidation state: in a salt it's usually smaller, and in an alloy it also counts how the atoms share the space.", "Our own script averages the atoms' charges, and gives any maximum of the density on a bond between two like atoms of a non-metal or metalloid to those atoms.", "Electrons between the atoms, as in an electride, count as an atom's unless the density has a maximum there.", "The values leave out spin–orbit coupling."], "values": {"mean_charges_e": {"Hf": 0.82, "Rh": -1.64, "Ag": -1.15}, "charges_of_unlike_sites_e": {"Hf1": 0.93, "Hf2": 1.01, "Hf3": 0.92, "Hf4": 0.4}, "mean_basin_volumes_Å3": {"Hf": 17.2, "Rh": 22.0, "Ag": 23.2}, "electrons_outside_the_atoms_per_formula_unit": 0.47}, "structure": {"cell": {"a": 3.239, "c": 21.809}, "sites": [["Hf", "2g", 0, 0, 0.1672], ["Hf", "2g", 0, 0, 0.3184], ["Hf", "2h", 0.5, 0.5, 0.0754], ["Hf", "2h", 0.5, 0.5, 0.4112], ["Rh", "1a", 0, 0, 0], ["Rh", "2h", 0.5, 0.5, 0.2426], ["Ag", "1b", 0, 0, 0.5]], "relaxed_in": "r²SCAN", "starting_structure": "a guess, made by putting other elements into another crystal's structure, and relaxing or resizing it with learned potentials"}, "ground_state": {"method": "r²SCAN", "program": "our DFT code", "energy_above_hull_meV_per_atom": 0, "magnetic_order": "none"}, "notes_on_the_results": {"notes": ["The density has maxima away from the nuclei, whose 0.47 electrons per formula unit belong to no atom."]}, "run_times": {"this_property": ["Our DFT code, r²SCAN single point with Bader charges (12 atoms, 484 k-points): 1.9 min on 4 vCPUs (Intel Xeon)."]}}